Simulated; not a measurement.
{"formula": "Ca3NiIn3Sn2", "space_group": "P-62m", "property": "plasma frequency and Fermi velocity", "method": {"name": "r²SCAN", "program": "The DFT code and BoltzTraP2 26.3.1", "known_error": "In our tests on 28 metals, its plasma frequencies missed the measured ones by 13% in the median and were mostly too high, most of all in the magnets Fe and FeSn, at 1.7 and 2.6 times the measured."}, "notes": ["BoltzTraP2 interpolated the bands from 209 irreducible k-points. The sums over the Fermi surface are at 300 K, without spin–orbit coupling. The plasma frequency is Drude's, unscreened. All electrons are taken to have one mean free path λ, which isn't calculated. Correlations that make electrons heavier are left out."], "structure": {"cell": {"a": 7.597, "c": 4.453}, "sites": [["Ca", "3f", 0.4001, 0, 0], ["Ni", "1a", 0, 0, 0], ["In", "3g", 0.7693, 0, 0.5], ["Sn", "2d", "1/3", "2/3", 0.5]], "relaxed_in": "r²SCAN", "starting_structure": "a guess, made by putting other elements into a known structure and scaling its cell"}, "values": {"plasma_frequency_eV": 3.18, "rms_fermi_velocity_1e5_m_per_s": 5.95, "resistivity_times_mean_free_path_1e-16_ohm_m2": 30.6, "lowest_plasma_frequency_eV": 3.13, "highest_plasma_frequency_eV": 3.29, "resistivity_times_mean_free_path_along_best_axis_1e-16_ohm_m2": 27.2, "resistivity_times_mean_free_path_along_worst_axis_1e-16_ohm_m2": 32.7}, "ground_state": {"method": "r²SCAN", "program": "dft", "energy_above_hull_meV_per_atom": 43, "magnetic_order": "none"}, "notes_on_the_results": {"notes": ["The plasma frequency is 3.13 eV in the ab plane and 3.29 along c, with a root mean square of 3.18. On their own k-mesh, these sums have 0.27 states per eV and atom at the Fermi level.", "The resistivity times λ is 32.7 × 10⁻¹⁶ Ω m² in the ab plane and 27.2 along c, with a harmonic mean of 30.6."]}, "run_times": {"this_property": ["r²SCAN single point with band energies (9 atoms, 243 k-points, bands at 42 k-points): 25 s on 4 vCPUs (AMD EPYC).", "r²SCAN single point with band energies, 4 runs (9 atoms, 243 k-points): from 15 s (bands at 96 k-points) to 24 s (bands at 320 k-points) on 16 vCPUs (AMD EPYC), summing to 83 s.", "BoltzTraP2, band interpolation and Boltzmann transport, 3 runs (9 atoms, 6 bands): from 5 s (42 irreducible k-points) to 8 s (209 irreducible k-points) on 4 vCPUs (Intel Xeon), summing to 18 s.", "Together these used 25 vCPU-minutes."]}}